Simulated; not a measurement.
{"formula": "Sc3Ni2Al", "space_group": "Fd-3m", "property": "plasma frequency and Fermi velocity", "method": {"name": "r²SCAN", "program": "The DFT code and BoltzTraP2 26.3.1", "known_error": "In our tests on 28 metals, its plasma frequencies missed the measured ones by 13% in the median and were mostly too high, most of all in the magnets Fe and FeSn, at 1.7 and 2.6 times the measured."}, "notes": ["BoltzTraP2 interpolated the bands from 328 irreducible k-points. The sums over the Fermi surface are at 300 K, without spin–orbit coupling. The plasma frequency is Drude's, unscreened. All electrons are taken to have one mean free path λ, which isn't calculated. Correlations that make electrons heavier are left out."], "caution": "The crystal's structure or ground state is in some doubt; see the notes after the results.", "structure": {"origin_choice": 2, "cell": {"a": 11.719}, "sites": [["Sc", "48f", 0.4293, 0.125, 0.125], ["Ni", "32e", 0.2064, 0.2064, 0.2064], ["Al", "16c", 0, 0, 0]], "relaxed_in": "r²SCAN", "starting_structure": "a guess, made by putting other elements into another crystal's structure, and relaxing or resizing it with learned potentials"}, "values": {"plasma_frequency_eV": 1.84, "rms_fermi_velocity_1e5_m_per_s": 1.71, "resistivity_times_mean_free_path_1e-16_ohm_m2": 27.2}, "ground_state": {"method": "r²SCAN", "program": "dft", "energy_above_hull_meV_per_atom": 5, "magnetic_order": "none"}, "notes_on_the_results": {"notes": ["On their own k-mesh, these sums have 0.74 states per eV and atom at the Fermi level.", "The remaining notes are on the crystal's structure and ground state.", "Learned potentials relaxed some other structures of this formula and put them higher, and DFT didn't calculate them, so one may still be lower."]}, "run_times": {"this_property": ["r²SCAN single point with band energies, 9 runs (24 atoms, 5×5×5 k-mesh): from 10 s (bands at 16 k-points) to 60 s (bands at 320 k-points) on 16 vCPUs, summing to 6.0 min.", "BoltzTraP2, band interpolation and Boltzmann transport, 5 runs (24 atoms, 10 bands): from 3 s (16 irreducible k-points) to 8 s (328 irreducible k-points) on 4 vCPUs (AMD EPYC), summing to 23 s.", "Together these used 97 vCPU-minutes."]}}